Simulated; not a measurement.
{"formula": "InHfF5", "space_group": "P2_1/c", "property": "phonon spectrum", "method": {"name": "harmonic phonons by finite displacements in r²SCAN", "program": "Our DFT code for the forces and phonopy 4.13 for the interpolation, with our own scripts for the force constants and sums", "known_error": "In our tests of r²SCAN, 11 of 136 crystals with a measured structure had an imaginary mode, and in 7 crystals whose lowest mode was at 20i to 73i cm⁻¹, VASP's lay within 9 cm⁻¹ of it."}, "notes": ["The force constants are from frozen waves at 8 distinct wavevectors, on a superlattice that is at least 14 Å across.", "The LO–TO splitting is from Born charges and ε∞ found by perturbation theory in our DFT code with r²SCAN.", "The zone's boundary is listed only where a wave doubles the cell.", "The dispersion's lines are in the reciprocal axes of the conventional cell, and run from Γ up to the wave that doubles the primitive cell. A point with * is interpolated, which is least sure for the lowest branches, and can make a real mode imaginary. At ζ = 0 the longitudinal modes have their shift for that direction.", "A negative frequency is an imaginary one.", "Wavevectors q are in the reciprocal axes of the conventional cell.", "The values leave out spin–orbit coupling.", "The remaining notes are on the crystal's structure and ground state.", "The gap of a halide in r²SCAN is typically 25 to 35% too narrow, by our tests."], "caution": "Some of these results are doubtful; see the notes after them.", "structure": {"cell": {"a": 7.434, "b": 7.894, "c": 7.834, "beta": 114.32}, "sites": [["In", "4e", 0.0187, 0.0992, 0.2963], ["Hf", "4e", 0.4856, 0.6635, 0.6608], ["F", "4e", 0.1942, 0.7077, 0.5872], ["F", "4e", 0.2308, 0.2218, 0.6763], ["F", "4e", 0.3271, 0.0128, 0.9391], ["F", "4e", 0.4705, 0.7124, 0.9249], ["F", "4e", 0.4801, 0.5626, 0.2023]], "relaxed_in": "r²SCAN", "starting_structure": "a guess, made by putting other elements into another crystal's structure, and relaxing or resizing it with learned potentials"}, "values": {"has_imaginary_modes": true, "most_imaginary_frequency_cm-1": -13, "most_imaginary_at": "q = (1/2, 0, 0)", "highest_frequency_cm-1": 636, "optical_frequencies_at_gamma_cm-1": [-4, 24, 26, 27, 39, 39, 41, 45, 49, 49, 55, 62, 69, 74, 77, 80, 85, 95, 100, 108, 129, 132, 132, 138, 148, 150, 154, 156, 160, 167, 181, 183, 185, 192, 194, 200, 200, 209, 218, 223, 233, 239, 241, 248, 248, 255, 261, 265, 279, 281, 295, 298, 298, 308, 314, 316, 356, 356, 375, 376, 384, 390, 392, 409, 417, 419, 422, 428, 430, 439, 452, 455, 458, 459, 474, 478, 479, 508, 586, 588, 636], "frequencies_at_zone_boundary_cm-1": {"q = (1/2, 0, 0)": [-13, 15, 16, 21, 28, 34, 37, 40, 43, 47, 47, 54, 56, 58, 65, 77, 84, 85, 88, 94, 102, 111, 117, 123, 129, 137, 142, 142, 149, 151, 156, 157, 161, 179, 181, 186, 198, 201, 202, 202, 206, 209, 223, 233, 235, 240, 247, 247, 260, 261, 267, 274, 291, 295, 301, 306, 309, 316, 319, 355, 358, 370, 373, 388, 390, 390, 409, 420, 425, 431, 433, 438, 451, 453, 460, 462, 474, 478, 479, 506, 530, 586, 589, 636], "q = (0, 1/2, 0)": [5, 5, 22, 22, 39, 39, 44, 44, 50, 50, 58, 58, 63, 63, 66, 66, 77, 77, 80, 80, 109, 109, 117, 117, 127, 127, 134, 134, 153, 153, 155, 155, 170, 170, 190, 190, 198, 198, 211, 211, 217, 217, 222, 222, 235, 235, 252, 252, 260, 260, 269, 269, 292, 292, 310, 310, 315, 315, 345, 345, 370, 370, 381, 381, 390, 390, 414, 414, 419, 419, 432, 432, 442, 442, 453, 453, 466, 466, 480, 480, 572, 572, 618, 618], "q = (1/2, 1/2, 0)": [9, 9, 29, 29, 37, 37, 44, 44, 52, 52, 58, 58, 70, 70, 76, 76, 84, 84, 90, 90, 107, 107, 117, 117, 126, 126, 130, 130, 139, 139, 158, 158, 173, 173, 186, 186, 198, 198, 212, 212, 215, 215, 222, 222, 228, 228, 249, 249, 255, 255, 271, 271, 292, 292, 309, 309, 315, 315, 347, 347, 364, 364, 375, 375, 391, 391, 414, 414, 430, 430, 442, 442, 446, 446, 460, 460, 465, 465, 478, 478, 567, 567, 616, 616], "q = (1/2, 0, 1/2)": [12, 12, 32, 32, 40, 40, 44, 44, 49, 49, 57, 57, 60, 60, 76, 76, 82, 82, 93, 93, 110, 110, 115, 115, 126, 126, 131, 131, 142, 142, 152, 152, 174, 174, 188, 188, 197, 197, 211, 211, 212, 212, 223, 223, 238, 238, 249, 249, 258, 258, 272, 272, 294, 294, 307, 307, 317, 317, 345, 345, 363, 363, 379, 379, 389, 389, 419, 419, 430, 430, 438, 438, 451, 451, 454, 454, 464, 464, 472, 472, 573, 573, 615, 615], "q = (1/2, 1/2, 1/2)": [23, 23, 28, 28, 38, 38, 38, 38, 53, 53, 59, 59, 67, 67, 67, 67, 80, 80, 94, 94, 100, 100, 116, 116, 130, 130, 133, 133, 148, 148, 166, 166, 171, 171, 176, 176, 187, 187, 204, 204, 215, 215, 221, 221, 243, 243, 247, 247, 256, 256, 273, 273, 298, 298, 313, 313, 314, 314, 336, 336, 360, 360, 390, 390, 391, 391, 422, 422, 428, 428, 437, 437, 447, 447, 456, 456, 458, 458, 462, 462, 593, 593, 605, 605], "q = (0, 1/2, 1/2)": [23, 23, 35, 35, 40, 40, 42, 42, 48, 48, 54, 54, 68, 68, 69, 69, 84, 84, 92, 92, 97, 97, 116, 116, 135, 135, 138, 138, 152, 152, 168, 168, 170, 170, 176, 176, 189, 189, 200, 200, 216, 216, 224, 224, 243, 243, 244, 244, 256, 256, 273, 273, 298, 298, 302, 302, 316, 316, 336, 336, 367, 367, 390, 390, 390, 390, 420, 420, 424, 424, 436, 436, 437, 437, 460, 460, 463, 463, 466, 466, 594, 594, 605, 605], "q = (0, 0, 1/2)": [26, 26, 26, 26, 36, 36, 47, 47, 50, 50, 53, 53, 69, 69, 73, 73, 77, 77, 86, 86, 105, 105, 113, 113, 125, 125, 136, 136, 150, 150, 156, 156, 179, 179, 185, 185, 199, 199, 206, 206, 216, 216, 222, 222, 237, 237, 247, 247, 259, 259, 271, 271, 287, 287, 306, 306, 319, 319, 347, 347, 366, 366, 379, 379, 390, 390, 418, 418, 424, 424, 435, 435, 446, 446, 458, 458, 466, 466, 473, 473, 573, 573, 616, 616]}, "dispersion_cm-1": {"(ζ, 0, 0)": {"ζ = 0": [-4, 0, 0, 0, 24, 26, 27, 39, 39, 41, 45, 49, 49, 55, 66, 69, 77, 80, 85, 95, 100, 108, 116, 130, 132, 132, 138, 148, 150, 156, 160, 160, 167, 181, 185, 185, 192, 195, 200, 200, 209, 218, 223, 233, 239, 241, 248, 248, 255, 261, 265, 279, 294, 295, 298, 308, 309, 314, 316, 356, 356, 375, 377, 384, 390, 392, 417, 419, 422, 428, 430, 439, 452, 455, 458, 459, 473, 478, 479, 508, 529, 586, 588, 636], "ζ = 1/4*": [-10, 8, 11, 22, 24, 29, 33, 35, 41, 44, 47, 54, 57, 59, 63, 65, 78, 86, 92, 99, 99, 112, 113, 123, 130, 135, 137, 147, 150, 156, 156, 159, 165, 181, 182, 186, 196, 198, 200, 201, 207, 212, 223, 233, 237, 239, 248, 248, 260, 261, 265, 277, 292, 298, 298, 307, 309, 312, 319, 355, 357, 372, 374, 387, 390, 391, 414, 420, 422, 431, 431, 439, 453, 453, 460, 460, 474, 478, 479, 507, 529, 586, 589, 636], "ζ = 1/2": [-13, 15, 16, 21, 28, 34, 37, 40, 43, 47, 47, 54, 56, 58, 65, 77, 84, 85, 88, 94, 102, 111, 117, 123, 129, 137, 142, 142, 149, 151, 156, 157, 161, 179, 181, 186, 198, 201, 202, 202, 206, 209, 223, 233, 235, 240, 247, 247, 260, 261, 267, 274, 291, 295, 301, 306, 309, 316, 319, 355, 358, 370, 373, 388, 390, 390, 409, 420, 425, 431, 433, 438, 451, 453, 460, 462, 474, 478, 479, 506, 530, 586, 589, 636]}, "(0, ζ, 0)": {"ζ = 0": [-4, 0, 0, 0, 24, 26, 27, 39, 41, 41, 45, 49, 55, 56, 62, 69, 74, 80, 80, 85, 95, 100, 111, 129, 132, 138, 141, 148, 150, 154, 156, 160, 170, 181, 183, 185, 192, 194, 200, 209, 218, 223, 233, 239, 241, 241, 248, 249, 261, 265, 274, 281, 295, 298, 298, 302, 308, 316, 316, 356, 356, 376, 384, 385, 390, 392, 409, 417, 419, 422, 428, 430, 439, 452, 455, 458, 459, 478, 479, 508, 525, 586, 592, 636], "ζ = 1/4*": [-5, 9, 16, 27, 33, 34, 37, 39, 45, 46, 51, 54, 57, 59, 66, 67, 72, 79, 80, 82, 94, 105, 116, 125, 130, 134, 140, 141, 149, 150, 158, 160, 171, 178, 183, 187, 196, 200, 206, 209, 213, 219, 227, 234, 235, 240, 250, 250, 260, 263, 271, 276, 292, 294, 306, 309, 311, 316, 327, 352, 360, 377, 380, 386, 389, 393, 411, 416, 419, 419, 429, 432, 437, 450, 452, 459, 462, 474, 479, 487, 549, 583, 600, 631], "ζ = 7/24*": [-5, 12, 14, 28, 35, 38, 38, 39, 47, 48, 53, 54, 58, 58, 66, 70, 72, 79, 80, 81, 93, 106, 118, 124, 129, 132, 138, 142, 147, 151, 157, 161, 168, 180, 181, 188, 197, 202, 207, 207, 214, 218, 225, 232, 234, 239, 251, 251, 260, 263, 270, 274, 292, 294, 307, 310, 311, 316, 331, 351, 361, 377, 379, 386, 389, 392, 411, 416, 419, 420, 429, 433, 437, 450, 451, 459, 463, 472, 479, 484, 554, 582, 603, 629], "ζ = 1/2": [5, 5, 22, 22, 39, 39, 44, 44, 50, 50, 58, 58, 63, 63, 66, 66, 77, 77, 80, 80, 109, 109, 117, 117, 127, 127, 134, 134, 153, 153, 155, 155, 170, 170, 190, 190, 198, 198, 211, 211, 217, 217, 222, 222, 235, 235, 252, 252, 260, 260, 269, 269, 292, 292, 310, 310, 315, 315, 345, 345, 370, 370, 381, 381, 390, 390, 414, 414, 419, 419, 432, 432, 442, 442, 453, 453, 466, 466, 480, 480, 572, 572, 618, 618]}, "(0, 0, ζ)": {"ζ = 0": [0, 0, 0, 24, 26, 27, 39, 39, 40, 41, 45, 49, 49, 55, 63, 69, 77, 80, 83, 85, 95, 100, 108, 132, 132, 135, 138, 148, 151, 156, 160, 160, 167, 181, 185, 185, 192, 200, 200, 203, 218, 223, 231, 233, 239, 241, 248, 253, 255, 265, 268, 279, 294, 295, 298, 308, 314, 316, 322, 356, 356, 375, 377, 384, 390, 392, 417, 419, 421, 422, 428, 430, 439, 452, 458, 459, 460, 473, 479, 508, 530, 588, 588, 636], "ζ = 1/12*": [-4, 11, 14, 24, 26, 28, 39, 41, 42, 42, 46, 49, 50, 55, 63, 69, 77, 82, 83, 85, 94, 101, 108, 131, 131, 134, 138, 146, 149, 159, 159, 162, 167, 182, 183, 185, 193, 200, 200, 205, 217, 223, 231, 232, 239, 240, 247, 253, 256, 265, 268, 277, 291, 298, 298, 310, 314, 317, 322, 355, 356, 375, 377, 384, 390, 393, 417, 419, 421, 422, 429, 430, 439, 452, 457, 459, 461, 473, 478, 504, 534, 588, 589, 635], "ζ = 1/4*": [12, 24, 24, 27, 29, 34, 42, 42, 45, 48, 53, 56, 57, 60, 67, 69, 78, 80, 84, 84, 95, 103, 111, 120, 127, 130, 139, 141, 148, 156, 161, 167, 170, 173, 184, 186, 196, 202, 204, 209, 212, 220, 225, 231, 234, 241, 242, 254, 257, 264, 270, 271, 286, 297, 302, 310, 316, 321, 328, 352, 359, 372, 375, 387, 390, 393, 415, 421, 421, 422, 431, 433, 439, 453, 455, 461, 464, 473, 475, 486, 551, 585, 597, 630], "ζ = 1/2": [26, 26, 26, 26, 36, 36, 47, 47, 50, 50, 53, 53, 69, 69, 73, 73, 77, 77, 86, 86, 105, 105, 113, 113, 125, 125, 136, 136, 150, 150, 156, 156, 179, 179, 185, 185, 199, 199, 206, 206, 216, 216, 222, 222, 237, 237, 247, 247, 259, 259, 271, 271, 287, 287, 306, 306, 319, 319, 347, 347, 366, 366, 379, 379, 390, 390, 418, 418, 424, 424, 435, 435, 446, 446, 458, 458, 466, 466, 473, 473, 573, 573, 616, 616]}}, "density_of_states": {"bin_width_cm-1": 40, "percent_of_modes": [7, 12, 8, 9, 8, 10, 8, 7, 3, 7, 7, 9, 1, 0, 2, 2], "percent_imaginary": 0.2}, "mean_frequency_cm-1": null, "zero_point_energy_meV_per_atom": null, "vibrational_entropy_J_per_K_mol_atoms": null, "isochoric_heat_capacity_J_per_K_mol_atoms": null}, "ground_state": {"method": "r²SCAN", "program": "our DFT code", "energy_above_hull_meV_per_atom": 7, "magnetic_order": "none"}, "notes_on_the_results": {"notes": ["There are imaginary modes at 2 of the 8 wavevectors that were calculated. The lowest calculated mode is 13i cm⁻¹ at q = (1/2, 0, 0). It has 93% of its kinetic energy on In, and moves the atoms mostly along c. In moves furthest. So the crystal would probably distort at 0 K, unless zero-point motion prevents it. Heat can make such a structure stable, which harmonic phonons can't show.", "The optical frequencies at Γ are without the shift of the longitudinal modes, which takes none above the highest.", "The sums over the modes don't count as values, since they need every mode to be real. With every imaginary mode, which is 0.2% of all, taken as a real one of the same size, the sums over the zone give a mean frequency of 244 cm⁻¹, a zero-point energy of 45.3 meV per atom, and at 298 K an entropy of 30.5 and a heat capacity of 21.6 J/(K·mol of atoms). The lowest gap in the spectrum runs from 394 to 408 cm⁻¹."]}, "run_times": {"this_property": ["Our DFT code, r²SCAN single point (28 atoms, 32 k-points): 44 s on 4 vCPUs (Intel Xeon).", "Our DFT code, r²SCAN single point, 189 runs: from 8 s (28 atoms, 32 k-points) to 77 s (56 atoms, 16 k-points) on 16 vCPUs, summing to 2.0 h.", "Our DFT code, r²SCAN DFPT permittivity and Born charges with their ground state (28 atoms, 3×3×3 k-mesh, further k-points of its own for the field's response): 22 s on 16 vCPUs (AMD EPYC).", "phonopy, phonon spectrum and thermal properties from given force constants (28 atoms): 9 s on 4 vCPUs (AMD EPYC).", "phonopy, phonon density of states from given force constants (28 atoms): 4 s on 4 vCPUs (AMD EPYC).", "phonopy, phonon dispersion from given force constants (28 atoms): 2 s on 4 vCPUs (AMD EPYC).", "Together these used 33 vCPU-hours."]}}